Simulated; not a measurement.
{"series": "Core-level shifts of the host's atoms around an interstitial guest in hexagonal La₂O₃", "what_changes": "the guest and the charge, and with them at times the shape or the kind of site", "about": "These values are gathered from the members' own records, and the series may have further members that aren't given here. A pair of members is compared in the methods that have both. The methods disagree on it if two put it in opposite orders, each by more than any stated margin, and it's otherwise too close to tell if one is within that margin. Signs are counted likewise. A percentage is null where the mean size is within the margin. Agreement between methods doesn't show that they're right.", "quantities": [{"quantity": "the O 1s shift of any O that is bonded to H, or else of the defect's own O, or else of the one whose bonds it changes most, or if our count of bonds finds none, of the one within 5.5 Å that has the largest initial-state shift, against its own site in the perfect crystal (or, if it's on none, the mean of the sites), in eV", "methods_and_checks": ["Each is a ΔSCF shift in VASP, with a whole core hole, on r²SCAN's structure in a cell of 120 sites, and is positive for a higher binding energy. A small v is a vacancy. This method missed its lab check: r²SCAN's shifts of hosts' atoms were a mean 56% off those measured for the same bonds at surfaces, at interfaces and in films, mostly too large at charged defects and too small at neutral ones, and its shifts of guests were 89% off. That of Si–H in silicon had the wrong sign, and no metal's line was checked."], "members": [{"member": "H_i(+1)", "note": "The O is on or near a site of its own, 1.0 Å from the nearest part of the defect, and has 1 H at 0.98 Å and 6 La at 2.72 to 3.00 Å.", "r²SCAN": 2.95, "HSE06": 2.99, "PBEsol": 2.67}, {"member": "H_i(-1)", "note": "The O is on or near a site of its own, 4.6 Å from the nearest part of the defect, and has 4 La at 2.36 to 2.48 Å. It was chosen for its initial-state shift.", "r²SCAN": -0.14, "HSE06": -0.15, "PBEsol": -0.14}], "agreement": {"margin": 0.1, "all methods": {"on_each_member's_sign": {"agree": 2, "disagree": 0}, "on_each_pair's_order": {"agree": 1, "disagree": 0}}, "HSE06 against r²SCAN": {"on_each_member's_sign": {"agree": 2, "disagree": 0}, "on_each_pair's_order": {"agree": 1, "disagree": 0}, "mean_difference": 0.015, "mean_absolute_difference_as_percent_of_the_mean_size": 1.6, "mean_absolute_difference_in_changes_between_members_as_percent_of_their_mean_size": 1.6}, "PBEsol against r²SCAN": {"on_each_member's_sign": {"agree": 2, "disagree": 0}, "on_each_pair's_order": {"agree": 1, "disagree": 0}, "mean_difference": -0.14, "mean_absolute_difference_as_percent_of_the_mean_size": 9.1, "mean_absolute_difference_in_changes_between_members_as_percent_of_their_mean_size": 9.1}}}]}